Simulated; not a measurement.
{"property": "how strain changes a point defect's energies", "host": "crystalline InGaZnO4 with Ga and Zn ordered", "formula": "InGaZnO4", "defect": "Tc on a site of Ga", "symbol": "Tc_Ga", "method": "Plane-wave PAW DFT, in a supercell of 168 sites with one k-point away from Γ, Gaussian smearing of 0.01 eV and no symmetry, at 0 K and without vibrations, dispersion or spin–orbit coupling. Each charge starts from its own lowest site, structure and spin, which a search of many sites, rebonded shapes and random moves had found in r²SCAN and HSE06, without strain. HSE06 relaxed the atoms to 0.005 eV/Å without strain, and to 0.01 at each strain of the series. DD-r²SCAN and r²SCAN each moved the atoms again, without strain. Each method has its own lattice and elastic constants, and its cutoff's middle is 510 eV in HSE06, 570 eV in DD-r²SCAN and 570 eV in r²SCAN. DD-r²SCAN is a dielectric-dependent global hybrid on r²SCAN, whose 24.7% of exact exchange is the inverse of r²SCAN's optical permittivity. Each relaxed cell was searched for lower electronic states, with an open shell's net spin held. A strained one starts from the unstrained structure and magnetic order, so another form may come lower under strain. Dipoles come from the stress less the perfect supercell's, averaged over the defect's own symmetry. Charged formation energies have Kumagai and Oba's correction, with r²SCAN's static permittivity and its slope in the strain. Their dipoles take the band edge's own slope, in place of the program's estimated offset.", "known_error": "Against measurements, and as a share of their mean size, HSE06 missed the volumes of 12 dopants in Si, Ge, GaAs and diamond by 20% on average, the pressure shifts of 16 levels in Si, Ge, GaAs and InP by 19%, and the traceless dipoles of 6 defects in Si and diamond by 26%, with every clear sign right. Most of those levels' shifts are largely the band's own. No other host was checked, and so no oxide or nitride.", "definitions": "Strain and stress are positive in tension. The conventional cell's a lies along x and its b in the plane of x and y, and tensors are listed as xx, yy, zz, yz, xz and xy. The elastic dipole is minus the formation energy's slope in the strain, with the atoms' chemical potentials fixed. The relaxation volume is that energy's slope in the pressure, where 1 Å³ is 6.24 meV/GPa. It's the crystal's change of volume at a fixed number of sites. An atom's listed neighbours are only its nearest, and may leave out bonds that are over about a tenth longer. A charged defect's values depend on where its electrons go, and have the Fermi level tied to the valence band's top unless they name the conduction band. Where a strain splits either edge, dipoles and slopes take its mean, while the series takes the highest valence state and the lowest conduction one. Under biaxial strain the crystal is a film on the named plane with a free face, and under uniaxial stress a bar along the named direction with free sides, both by linear elasticity. The values hold only for the printed form and its copies under the host's symmetry. Any form on an unlike site or along an unlike bond wasn't strained, though it can lie close in energy and have slopes of the other sign.", "notes": ["By the search it can also take the charge +3, at which it wasn't strained.", "All the methods share a supercell and k-point that needn't have the host's symmetry. Where an unpaired electron has nearly equal orbitals to choose from, that can pick one or turn the dipole."], "host_crystal": {"space_group": "P2/m", "a_b_c_Å": {"HSE06": [5.751, 3.292, 8.862], "DD-r²SCAN": [5.718, 3.272, 8.774], "r²SCAN": [5.758, 3.296, 8.828]}, "β_in_HSE06_degrees": 103.1, "volume_per_atom_Å3": {"HSE06": 11.67, "DD-r²SCAN": 11.42, "r²SCAN": 11.65}, "bulk_modulus_GPa": {"HSE06": 171, "DD-r²SCAN": 189, "r²SCAN": 176}, "elastic_constants_in_HSE06_GPa": {"C11": 278, "C12": 146, "C13": 133, "C15": 8, "C22": 283, "C23": 132, "C25": -10, "C33": 206, "C35": 2, "C44": 73, "C46": -11, "C55": 71, "C66": 66}, "band_gap_eV": {"HSE06": 3.03, "DD-r²SCAN": 4.2, "r²SCAN": 1.79}, "gap_under_pressure_meV_per_GPa": {"HSE06": 23.1, "DD-r²SCAN": 23.0, "r²SCAN": 19.7}, "dipole_to_add_per_unit_charge_for_the_conduction_band_in_HSE06_eV": [6.1, 8.3, 1.0, 0.0, 0.0, 0.0]}, "states": [{"charge": 2, "net_spin_μB": 2, "structure_in_HSE06": {"point_group_within_0.04_Å": "m", "in_words": "One Tc has 4 O at 1.78 to 1.94 Å and 1 O at 2.11 Å, and lies on a site of Ga, which in the perfect crystal has 5 neighbours at a mean 1.95 Å. The largest moments, in μB, are 1.46 on Tc, 0.11 on O, 0.10 on O and 0.10 on O.", "nearest_atoms_Å": ["Tc 0.00 0.00 0.00", "O -1.78 0.01 -0.09", "O 0.88 1.60 -0.14", "O 0.88 -1.60 -0.13", "O 0.03 0.00 1.94", "O -0.06 0.00 -2.10"]}, "Bader_charges_and_volumes_in_HSE06": "Tc +2.34 e and 10.9 Å³; the perfect host's Ga +1.99 e and 8.0 Å³; the perfect host's In +1.98 e and 11.6 Å³; the perfect host's O -1.33 e and 13.1 Å³; the perfect host's Zn +1.35 e and 9.8 Å³", "elastic_dipole_eV": {"HSE06": [7.6, 4.2, 14.9, 0.0, 0.3, 0.0], "DD-r²SCAN": [8.1, 4.7, 16.5, 0.0, 0.2, 0.0], "r²SCAN": [8.2, 5.3, 16.6, 0.0, -0.2, 0.0]}, "relaxation_volume_Å3": {"HSE06": 9.9, "DD-r²SCAN": 9.6, "r²SCAN": 10.4}, "relaxation_volume_with_the_Fermi_level_at_the_conduction_band_Å3": {"HSE06": 17.3, "DD-r²SCAN": 17.0, "r²SCAN": 16.7}, "slopes_of_the_formation_energy": {"meV_per_%_of_biaxial_strain": {"(0 0 1)": {"HSE06": 73, "DD-r²SCAN": 75, "r²SCAN": 69}}, "meV_per_%_of_strain_under_uniaxial_stress": {"[1 0 0]": {"HSE06": 4, "DD-r²SCAN": 2, "r²SCAN": 4}}}}, {"charge": 1, "net_spin_μB": 3, "structure_in_HSE06": {"point_group_within_0.04_Å": "m", "in_words": "One Tc has 5 O at 1.89 to 2.09 Å, and lies on a site of Ga, which in the perfect crystal has 5 neighbours at a mean 1.95 Å. The largest moments, in μB, are 2.31 on Tc, 0.13 on O, 0.12 on O and 0.12 on O.", "nearest_atoms_Å": ["Tc 0.00 0.00 0.00", "O -1.88 0.01 -0.19", "O -0.02 0.00 1.96", "O 0.78 1.79 -0.14", "O 0.79 -1.78 -0.14", "O -0.09 0.00 -2.09"]}, "Bader_charges_and_volumes_in_HSE06": "Tc +2.10 e and 12.3 Å³", "elastic_dipole_eV": {"HSE06": [3.1, 8.2, 10.0, 0.0, 0.4, 0.0], "DD-r²SCAN": [3.8, 9.0, 11.1, 0.0, 0.4, 0.0], "r²SCAN": [3.8, 8.8, 10.9, 0.0, 0.2, 0.0]}, "relaxation_volume_Å3": {"HSE06": 7.4, "DD-r²SCAN": 7.4, "r²SCAN": 7.7}, "relaxation_volume_with_the_Fermi_level_at_the_conduction_band_Å3": {"HSE06": 11.1, "DD-r²SCAN": 11.1, "r²SCAN": 10.9}, "slopes_of_the_formation_energy": {"meV_per_%_of_biaxial_strain": {"(0 0 1)": {"HSE06": 15, "DD-r²SCAN": 8, "r²SCAN": 9}}, "meV_per_%_of_strain_under_uniaxial_stress": {"[1 0 0]": {"HSE06": 39, "DD-r²SCAN": 39, "r²SCAN": 38}}}}, {"charge": 0, "net_spin_μB": 4, "structure_in_HSE06": {"point_group_within_0.04_Å": "m", "in_words": "One Tc has 5 O at 2.01 to 2.20 Å, and lies 0.21 Å from a site of Ga, which in the perfect crystal has 5 neighbours at a mean 1.95 Å. The largest moments, in μB, are 3.19 on Tc, 0.14 on O, 0.13 on O and 0.13 on O.", "nearest_atoms_Å": ["Tc 0.00 0.00 0.00", "O -0.13 0.00 2.00", "O 0.77 1.87 -0.17", "O 0.77 -1.86 -0.18", "O -0.16 0.00 -2.07", "O -2.17 0.01 -0.35"]}, "Bader_charges_and_volumes_in_HSE06": "Tc +1.77 e and 14.3 Å³", "elastic_dipole_eV": {"HSE06": [6.2, 11.6, 6.1, 0.0, 0.6, 0.0], "DD-r²SCAN": [7.1, 12.8, 7.0, 0.0, 0.6, 0.0], "r²SCAN": [5.9, 11.7, 6.3, 0.0, 0.6, 0.0]}, "relaxation_volume_Å3": {"HSE06": 7.0, "DD-r²SCAN": 7.2, "r²SCAN": 7.0}, "slopes_of_the_formation_energy": {"meV_per_%_of_biaxial_strain": {"(0 0 1)": {"HSE06": -101, "DD-r²SCAN": -113, "r²SCAN": -98}}, "meV_per_%_of_strain_under_uniaxial_stress": {"[1 0 0]": {"HSE06": 2, "DD-r²SCAN": 2, "r²SCAN": 7}}}}], "levels": [{"transition": "(+2/+1)", "above_the_valence_band_eV": {"HSE06": 2.08, "DD-r²SCAN": 2.4, "r²SCAN": 1.29}, "growth_of_its_distance_from_the_valence_band_meV_per_GPa": {"HSE06": -16, "DD-r²SCAN": -14, "r²SCAN": -17}, "growth_of_its_distance_from_the_conduction_band_meV_per_GPa": {"HSE06": 39, "DD-r²SCAN": 37, "r²SCAN": 37}}, {"transition": "(+1/0)", "notes": ["In r²SCAN it lies outside the gap."], "above_the_valence_band_eV": {"HSE06": 2.72, "DD-r²SCAN": 3.13, "r²SCAN": 1.92}, "growth_of_its_distance_from_the_valence_band_meV_per_GPa": {"HSE06": -3, "DD-r²SCAN": -1, "r²SCAN": -5}, "growth_of_its_distance_from_the_conduction_band_meV_per_GPa": {"HSE06": 26, "DD-r²SCAN": 24, "r²SCAN": 24}}], "agreement_of_the_methods": "Each of the defect's volumes and slopes has 3 methods. Of the 13 that aren't close to zero, they agree on every sign, and their range is a median 6% of the largest size. They agree on the order of the charges' volumes.", "series_in_HSE06": {"hydrostatic_pressure": {"volume_change_%": [-1.5, 0.0, 1.5], "pressure_GPa": [2.68, 0.0, -2.45], "band_gap_eV": [3.092, 3.032, 2.974], "charge_+2": {"change_in_formation_energy_meV": [159, 0, -153], "the_same_at_the_conduction_band_meV": [278, 0, -270], "mean_distance_from_Tc_to_its_4_nearest_O_Å": [1.843, 1.848, 1.852]}, "charge_+1": {"change_in_formation_energy_meV": [120, 0, -116], "the_same_at_the_conduction_band_meV": [180, 0, -175], "mean_distance_from_Tc_to_its_5_nearest_O_Å": [1.963, 1.97, 1.977]}, "charge_0": {"change_in_formation_energy_meV": [112, 0, -111], "mean_distance_from_Tc_to_its_5_nearest_O_Å": [2.056, 2.065, 2.074]}, "(+2/+1)_above_the_valence_band_eV": [2.044, 2.083, 2.12], "(+1/0)_above_the_valence_band_eV": [2.714, 2.721, 2.727]}, "biaxial_strain_on_(0 0 1)": {"strain_%": [-2.0, -1.0, 0.0, 1.0, 2.0], "stress_GPa": [-5.47, -2.64, 0.0, 2.47, 4.77], "volume_change_per_unit_strain": 0.71, "band_gap_eV": [3.303, 3.166, 3.032, 2.904, 2.783], "rise_of_the_valence_top_beyond_its_mean_slope_meV": [0, 0, 0, -1, -5], "charge_+2": {"change_in_formation_energy_meV": [-132, -66, 0, 64, 119], "the_same_at_the_conduction_band_meV": [409, 201, 0, -193, -380], "mean_distance_from_Tc_to_its_4_nearest_O_Å": [1.845, 1.846, 1.848, 1.849, 1.85]}, "charge_+1": {"change_in_formation_energy_meV": [-19, -12, 0, 15, 29], "the_same_at_the_conduction_band_meV": [251, 121, 0, -114, -220], "mean_distance_from_Tc_to_its_5_nearest_O_Å": [1.969, 1.97, 1.97, 1.971, 1.971]}, "charge_0": {"change_in_formation_energy_meV": [225, 107, 0, -94, -177], "mean_distance_from_Tc_to_its_5_nearest_O_Å": [2.06, 2.063, 2.065, 2.068, 2.071]}, "(+2/+1)_above_the_valence_band_eV": [2.196, 2.137, 2.083, 2.034, 1.994], "(+1/0)_above_the_valence_band_eV": [2.966, 2.84, 2.721, 2.612, 2.515]}, "uniaxial_stress_along_[1 0 0]": {"strain_%": [-1.0, 0.0, 1.0], "stress_GPa": [-1.73, 0.0, 1.7], "volume_change_per_unit_strain": 0.24, "band_gap_eV": [3.063, 3.032, 3.002], "charge_+2": {"change_in_formation_energy_meV": [-2, 0, -1], "the_same_at_the_conduction_band_meV": [59, 0, -62], "mean_distance_from_Tc_to_its_4_nearest_O_Å": [1.847, 1.848, 1.848]}, "charge_+1": {"change_in_formation_energy_meV": [-40, 0, 37], "the_same_at_the_conduction_band_meV": [-9, 0, 7], "mean_distance_from_Tc_to_its_5_nearest_O_Å": [1.97, 1.97, 1.97]}, "charge_0": {"change_in_formation_energy_meV": [-3, 0, 1], "mean_distance_from_Tc_to_its_5_nearest_O_Å": [2.064, 2.065, 2.066]}, "(+2/+1)_above_the_valence_band_eV": [2.045, 2.083, 2.121], "(+1/0)_above_the_valence_band_eV": [2.758, 2.721, 2.685]}}, "run_times": ["HSE06 relaxation and search for lower states of the perfect supercell, in the DFT code (168 atoms): 39 s on one H100.", "HSE06 relaxation and search for lower states, in the DFT code, 3 runs (168 atoms): 40 to 54 s each on one H200.", "HSE06 relaxations and searches for lower states under strain of the perfect supercell, in the DFT code, 3 runs (168 atoms): 62 to 110 s each on one H200.", "HSE06 relaxations and searches for lower states under strain, in the DFT code, 2 runs (168 atoms): 277 to 325 s each on one H200.", "HSE06 relaxations and searches for lower states under strain, in the DFT code (168 atoms): 226 s on one H100.", "DD-r²SCAN relaxation and search for lower states of the perfect supercell, in the DFT code (168 atoms): 48 s on one H200.", "DD-r²SCAN relaxation and search for lower states, in the DFT code, 2 runs (168 atoms): 51 s each on one H100.", "DD-r²SCAN relaxation and search for lower states, in the DFT code (168 atoms): 55 s on one H200.", "r²SCAN relaxation and search for lower states of the perfect supercell, in the DFT code (168 atoms): 88 s on 16 vCPUs (AMD EPYC).", "r²SCAN relaxation and search for lower states, in the DFT code, 3 runs (168 atoms): 217 to 291 s each on 16 vCPUs (AMD EPYC)."]}